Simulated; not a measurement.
{"series": "Thermal ALD on IrAl(110) with Al(CH3CH(CH2)CH3)3", "what_changes": "the metal's precursor", "about": "These values are gathered from the members' own records, and the series may have further members that aren't given here. A pair of members is compared in the methods that have both. The methods disagree on it if two put it in opposite orders, each by more than any stated margin, and it's otherwise too close to tell if one is within that margin. Signs are counted likewise. A percentage is null where the mean size is within the margin. Agreement between methods doesn't show that they're right.", "quantities": [{"quantity": "the lowest temperature at which the precursor by itself goes on depositing its metal, or a carbide, nitride, oxide or phosphide of it, in K", "methods_and_checks": ["Our own mean-field simulations of thermal ALD on one face of the film, every 25 °C from 50 to 650 °C, with rate constants from plane-wave DFT: rev-vdW-DF2's structures and vibrations, and each functional's single points. Doses are 10 Pa of the precursor for 2 s and 100 Pa of each co-reactant for 10 s. optB88-vdW is close kin to rev-vdW-DF2, and RPBE has no dispersion, which can give a molecule a false barrier to landing. The model has only the film's own surface and buries free carbon only where a quantity says so, so it can miss the decomposition that ends a real window. It assumes that by-products never return, so that an uphill cycle can run, that a dose of Si or B limits itself, and that just one layer of a compound film can react in a cycle, and mixes freely. It also assumes that H and a co-reactant's own species don't crowd the precursor's, though in DFT's layers they do. Many windows rest on that, so a note gives rev-vdW-DF2's value with shared crowding where it differs. Each cycle has its own list of steps, whose choice can change a carbon-bearing precursor's growth hundreds of times, and decide whether there is any. A full layer can jam, since a step's products need their whole size in it, which can give a false lack of growth. Growth can be very sensitive to those sizes: making one residue 7% smaller cut one cycle's a hundredfold, and giving fragments that differ only in H their own sizes, in place of one, moved some onsets by over 200 K, in several functionals alike. Growth counts as the film's where it's near its composition, the precursor doesn't go on depositing with its residues, and no one foreign solid stays favoured, with over one atom a nm² of its foreign elements on the face, through all the doses (in unlimited growth, the precursor's) of the last cycle, or of most of the last ones where they swing. One usually is after some dose, so a real film may be impure. Growth doesn't count as self-limited where a longer dose of the precursor, or of a co-reactant with Al or Zn, was found to raise the deposit steeply, to several layers. All four functionals put every checked deposition from a halide, a carbonyl or RuO4 too far uphill, by about half of its enthalpy's mean size, so a lack of growth, or etching, may be false even where they agree. This model missed our pass mark against published processes (70% of each outcome right, and temperatures within 50 K, better than guessing their median and 75% in order). So did an earlier version, whose cases guided its changes. It ran at its own doses, on flat faces, and is fitted to no case, but wasn't built blind to any. Growth counted, self-limited or not, at any temperature that the paper tried, unless one foreign solid stayed favoured. The figures are rev-vdW-DF2's. Its new cases are too few for a pass. Of 6 processes that grew the metal, it grew it in 3, but all of those are just old cases with one more dose. In 6 that grew an oxide or a nitride, it grew no metal, but nothing else either. For 7 precursors, its temperatures of decomposition were a mean 219 K from the published ones (42% of the absolute temperature; +162 K with its sign), or 120 K (23%; +40 K) if their carbon can become graphite, against 85 K for guessing their median. Many of the published ones are only upper bounds, and one is disputed. On the old cases, which are no test of the changes, it grew the metal in 19 of the 24 that did (RPBE in 4, and rev-vdW-DF2 in 2 if every adsorbate crowds every other), and wrongly in 3 of the 11 that didn't. It was off by 78 K (16%; +58 K) in 18 lowest reported temperatures of growth, against 47 K for guessing, and by 267 K (50%; +255 K) in 8 of decomposition, or 126 K (24%; +37 K) with graphite, against 86 K. Temperatures outside 50 to 650 °C count as those ends, and without graphite 9 of the 15 precursors didn't decompose below 650 °C. Most of the processes that grew the metal burn the ligands of Ru, Rh or Ir, and none confirms the model's growth from a chloride, or of a silicide or an aluminide. The model also missed our pass mark on published processes for Co, Cu, Ni, Pt, W and four nitrides, with no silicide or aluminide among them. They were listed beforehand, but the model was then changed after runs on closely related cycles, and a few weren't calculated. In rev-vdW-DF2 it grew the metal in 13 of 15 that did (7 if every adsorbate crowds every other, and 4 in RPBE), though two of those were only a Cu precursor's own decomposition. The count stayed at 13 until more of nitrogen's steps were added, which made it 14, but that came after these results had been seen, so the gain is no test. It grew the metal in just 2 of 12 more that had been set aside as poorer tests. It grew a conducting nitride in 2 of 10 that did, and only from 450 °C. Of 28 that gave an oxide, another nitride or nothing, it wrongly grew the conductor in 11 (4 with that crowding), and nothing in 14. With O₂ or O₃ as the only co-reactant, all 12 processes of Co, Cu, Ni and W really gave oxides, but it gave the metal in 7. It was off by a mean 122 K (23% of the absolute temperature; +89 K with its sign) in 11 lowest reported temperatures of growth, most of all on the nitrides, against 79 K for guessing their median. In 11 temperatures of decomposition, many only bounds and none on Cu or Ni, it was off by 264 K (51%; +264 K), or 135 K (26%; +84 K) with graphite, against 66 K. Those figures count as 650 °C the 2 that didn't grow below that, and the 7 that didn't decompose (1 with graphite)."], "members": [{"member": "Ir(C2H4)2Cp", "note": "No temperature can be given in rev-vdW-DF2, r²SCAN+rVV10, optB88-vdW and RPBE. The precursor's carbon has no sink in the model's main runs, so any that stays shuts the face, and limits the growth by assumption. A lack of deposition by the precursor alone, or a window's upper end, is therefore no sign that it's stable. In the other limit, if its carbon can also become graphite with no barrier, which may be too easy, the precursor alone first goes on depositing at 425 °C in rev-vdW-DF2. Only bare C atoms and chains become graphite, so any other fragments can jam the face, and delay that by over 100 K."}, {"member": "Ir(CH2CHCH2)(CO)3", "note": "No temperature can be given in rev-vdW-DF2. Any metal from the precursor by itself grows at this compound face's rates, though it would soon cover the face, so such growth may be false. The precursor's carbon has no sink in the model's main runs, so any that stays shuts the face, and limits the growth by assumption. A lack of deposition by the precursor alone, or a window's upper end, is therefore no sign that it's stable. In the other limit, if its carbon can also become graphite with no barrier, which may be too easy, the precursor alone first goes on depositing at 275 °C in rev-vdW-DF2. Only bare C atoms and chains become graphite, so any other fragments can jam the face, and delay that by over 100 K.", "r²SCAN+rVV10": 698.0, "optB88-vdW": 598.0, "RPBE": 598.0}, {"member": "Ir(CH2CHCH2)3", "note": "No temperature can be given in rev-vdW-DF2, r²SCAN+rVV10, optB88-vdW and RPBE. The precursor's carbon has no sink in the model's main runs, so any that stays shuts the face, and limits the growth by assumption. A lack of deposition by the precursor alone, or a window's upper end, is therefore no sign that it's stable. In the other limit, if its carbon can also become graphite with no barrier, which may be too easy, the precursor alone first goes on depositing at 275 °C in rev-vdW-DF2. Only bare C atoms and chains become graphite, so any other fragments can jam the face, and delay that by over 100 K."}, {"member": "Ir(EtCp)(cod)", "note": "No temperature can be given in rev-vdW-DF2, r²SCAN+rVV10, optB88-vdW and RPBE. The precursor's carbon has no sink in the model's main runs, so any that stays shuts the face, and limits the growth by assumption. A lack of deposition by the precursor alone, or a window's upper end, is therefore no sign that it's stable. In the other limit, if its carbon can also become graphite with no barrier, which may be too easy, the precursor alone first goes on depositing at 400 °C in rev-vdW-DF2. Only bare C atoms and chains become graphite, so any other fragments can jam the face, and delay that by over 100 K."}, {"member": "Ir(Me-amd)(CO)2", "note": "Any metal from the precursor by itself grows at this compound face's rates, though it would soon cover the face, so such growth may be false. As the precursor lands, a ligand already lets go of much of its hold on the metal, so its binding includes that, and its first barriers aren't those of the whole molecule. Whether a search finds such a form is partly chance, and can make similar precursors' binding differ by over 2 eV. The precursor's carbon has no sink in the model's main runs, so any that stays shuts the face, and limits the growth by assumption. A lack of deposition by the precursor alone, or a window's upper end, is therefore no sign that it's stable. In the other limit, if its carbon can also become graphite with no barrier, which may be too easy, the precursor alone first goes on depositing at 125 °C in rev-vdW-DF2. Only bare C atoms and chains become graphite, so any other fragments can jam the face, and delay that by over 100 K.", "rev-vdW-DF2": 398.0, "r²SCAN+rVV10": 423.0, "optB88-vdW": 398.0, "RPBE": 423.0}, {"member": "Ir(acac)(CO)2", "note": "No temperature can be given in rev-vdW-DF2, r²SCAN+rVV10 and optB88-vdW. Any metal from the precursor by itself grows at this compound face's rates, though it would soon cover the face, so such growth may be false. The precursor's carbon has no sink in the model's main runs, so any that stays shuts the face, and limits the growth by assumption. A lack of deposition by the precursor alone, or a window's upper end, is therefore no sign that it's stable. In the other limit, if its carbon can also become graphite with no barrier, which may be too easy, the precursor alone still stops up to 650 °C in rev-vdW-DF2. Other residues, or fragments that don't reach bare C, can still shut the face, so that is no sign of stability either.", "RPBE": 898.0}, {"member": "Ir(acac)3", "note": "No temperature can be given in rev-vdW-DF2, r²SCAN+rVV10, optB88-vdW and RPBE. The precursor's carbon has no sink in the model's main runs, so any that stays shuts the face, and limits the growth by assumption. A lack of deposition by the precursor alone, or a window's upper end, is therefore no sign that it's stable. In the other limit, if its carbon can also become graphite with no barrier, which may be too easy, the precursor alone still stops up to 650 °C in rev-vdW-DF2. Other residues, or fragments that don't reach bare C, can still shut the face, so that is no sign of stability either."}, {"member": "IrCl(CO)3", "note": "Any metal from the precursor by itself grows at this compound face's rates, though it would soon cover the face, so such growth may be false. The precursor's carbon has no sink in the model's main runs, so any that stays shuts the face, and limits the growth by assumption. A lack of deposition by the precursor alone, or a window's upper end, is therefore no sign that it's stable. In the other limit, if its carbon can also become graphite with no barrier, which may be too easy, the precursor alone first goes on depositing at 250 °C in rev-vdW-DF2. Only bare C atoms and chains become graphite, so any other fragments can jam the face, and delay that by over 100 K. IrCl3 (which is assumed to be as volatile as IrI3) leaves as fast as its vapour pressure in the model allows at 575 to 650 °C in r²SCAN+rVV10. That rate is an upper bound, and the pressure can be several powers of ten off, so any etching, onset or end of growth there is unsure. Near or below the simulated amounts of Cl*, DFT's layers rebuild the face or react, so their saturation is unsure, and a real face may go on reacting.", "rev-vdW-DF2": 523.0, "r²SCAN+rVV10": 523.0, "optB88-vdW": 548.0, "RPBE": 473.0}, {"member": "IrCp(CO)2", "note": "No temperature can be given in rev-vdW-DF2, r²SCAN+rVV10, optB88-vdW and RPBE. The precursor's carbon has no sink in the model's main runs, so any that stays shuts the face, and limits the growth by assumption. A lack of deposition by the precursor alone, or a window's upper end, is therefore no sign that it's stable. In the other limit, if its carbon can also become graphite with no barrier, which may be too easy, the precursor alone first goes on depositing at 475 °C in rev-vdW-DF2. Only bare C atoms and chains become graphite, so any other fragments can jam the face, and delay that by over 100 K."}, {"member": "IrF6", "note": "None up to 923 K in rev-vdW-DF2, r²SCAN+rVV10, optB88-vdW and RPBE. AlF3 leaves as fast as its vapour pressure in the model allows at 375 °C in rev-vdW-DF2; 500 to 525 °C in r²SCAN+rVV10; 425 °C in optB88-vdW; 150 °C in RPBE. That rate is an upper bound, and the pressure can be several powers of ten off, so any etching, onset or end of growth there is unsure. Near or below the simulated amounts of F*, DFT's layers rebuild the face or react, so their saturation is unsure, and a real face may go on reacting."}, {"member": "IrH(PF3)4", "note": "None up to 923 K in rev-vdW-DF2, r²SCAN+rVV10, optB88-vdW and RPBE. AlF3 leaves as fast as its vapour pressure in the model allows at 500 to 525 °C in r²SCAN+rVV10; 425 °C in optB88-vdW. That rate is an upper bound, and the pressure can be several powers of ten off, so any etching, onset or end of growth there is unsure."}], "agreement": {"margin": 25.0, "all methods but RPBE": {"on_each_member's_sign": {"agree": 3, "disagree": 0}, "on_each_pair's_order": {"agree": 3, "disagree": 0}}, "all methods": {"on_each_member's_sign": {"agree": 3, "disagree": 0}, "on_each_pair's_order": {"agree": 3, "disagree": 0}}, "optB88-vdW against r²SCAN+rVV10": {"on_each_member's_sign": {"agree": 3, "disagree": 0}, "on_each_pair's_order": {"agree": 3, "disagree": 0}, "mean_difference": -33.3, "mean_absolute_difference_as_percent_of_the_mean_size": 9.1, "mean_absolute_difference_in_changes_between_members_as_percent_of_their_mean_size": 45.5}, "rev-vdW-DF2 against r²SCAN+rVV10": {"on_each_member's_sign": {"agree": 2, "disagree": 0}, "on_each_pair's_order": {"agree": 1, "disagree": 0}, "mean_difference": -12.5, "mean_absolute_difference_as_percent_of_the_mean_size": 2.6, "mean_absolute_difference_in_changes_between_members_as_percent_of_their_mean_size": 25.0}, "RPBE against r²SCAN+rVV10": {"on_each_member's_sign": {"agree": 3, "disagree": 0}, "on_each_pair's_order": {"agree": 3, "disagree": 0}, "mean_difference": -50.0, "mean_absolute_difference_as_percent_of_the_mean_size": 9.1, "mean_absolute_difference_in_changes_between_members_as_percent_of_their_mean_size": 36.4}}}, {"quantity": "the lowest temperature at which one dose of the precursor by itself leaves a C atom a nm² in broken ligands, in K", "methods_and_checks": ["Our own mean-field simulations of thermal ALD on one face of the film, every 25 °C from 50 to 650 °C, with rate constants from plane-wave DFT: rev-vdW-DF2's structures and vibrations, and each functional's single points. Doses are 10 Pa of the precursor for 2 s and 100 Pa of each co-reactant for 10 s. optB88-vdW is close kin to rev-vdW-DF2, and RPBE has no dispersion, which can give a molecule a false barrier to landing. The model has only the film's own surface and buries free carbon only where a quantity says so, so it can miss the decomposition that ends a real window. It assumes that by-products never return, so that an uphill cycle can run, that a dose of Si or B limits itself, and that just one layer of a compound film can react in a cycle, and mixes freely. It also assumes that H and a co-reactant's own species don't crowd the precursor's, though in DFT's layers they do. Many windows rest on that, so a note gives rev-vdW-DF2's value with shared crowding where it differs. Each cycle has its own list of steps, whose choice can change a carbon-bearing precursor's growth hundreds of times, and decide whether there is any. A full layer can jam, since a step's products need their whole size in it, which can give a false lack of growth. Growth can be very sensitive to those sizes: making one residue 7% smaller cut one cycle's a hundredfold, and giving fragments that differ only in H their own sizes, in place of one, moved some onsets by over 200 K, in several functionals alike. Growth counts as the film's where it's near its composition, the precursor doesn't go on depositing with its residues, and no one foreign solid stays favoured, with over one atom a nm² of its foreign elements on the face, through all the doses (in unlimited growth, the precursor's) of the last cycle, or of most of the last ones where they swing. One usually is after some dose, so a real film may be impure. Growth doesn't count as self-limited where a longer dose of the precursor, or of a co-reactant with Al or Zn, was found to raise the deposit steeply, to several layers. All four functionals put every checked deposition from a halide, a carbonyl or RuO4 too far uphill, by about half of its enthalpy's mean size, so a lack of growth, or etching, may be false even where they agree. This model missed our pass mark against published processes (70% of each outcome right, and temperatures within 50 K, better than guessing their median and 75% in order). So did an earlier version, whose cases guided its changes. It ran at its own doses, on flat faces, and is fitted to no case, but wasn't built blind to any. Growth counted, self-limited or not, at any temperature that the paper tried, unless one foreign solid stayed favoured. The figures are rev-vdW-DF2's. Its new cases are too few for a pass. Of 6 processes that grew the metal, it grew it in 3, but all of those are just old cases with one more dose. In 6 that grew an oxide or a nitride, it grew no metal, but nothing else either. For 7 precursors, its temperatures of decomposition were a mean 219 K from the published ones (42% of the absolute temperature; +162 K with its sign), or 120 K (23%; +40 K) if their carbon can become graphite, against 85 K for guessing their median. Many of the published ones are only upper bounds, and one is disputed. On the old cases, which are no test of the changes, it grew the metal in 19 of the 24 that did (RPBE in 4, and rev-vdW-DF2 in 2 if every adsorbate crowds every other), and wrongly in 3 of the 11 that didn't. It was off by 78 K (16%; +58 K) in 18 lowest reported temperatures of growth, against 47 K for guessing, and by 267 K (50%; +255 K) in 8 of decomposition, or 126 K (24%; +37 K) with graphite, against 86 K. Temperatures outside 50 to 650 °C count as those ends, and without graphite 9 of the 15 precursors didn't decompose below 650 °C. Most of the processes that grew the metal burn the ligands of Ru, Rh or Ir, and none confirms the model's growth from a chloride, or of a silicide or an aluminide. The model also missed our pass mark on published processes for Co, Cu, Ni, Pt, W and four nitrides, with no silicide or aluminide among them. They were listed beforehand, but the model was then changed after runs on closely related cycles, and a few weren't calculated. In rev-vdW-DF2 it grew the metal in 13 of 15 that did (7 if every adsorbate crowds every other, and 4 in RPBE), though two of those were only a Cu precursor's own decomposition. The count stayed at 13 until more of nitrogen's steps were added, which made it 14, but that came after these results had been seen, so the gain is no test. It grew the metal in just 2 of 12 more that had been set aside as poorer tests. It grew a conducting nitride in 2 of 10 that did, and only from 450 °C. Of 28 that gave an oxide, another nitride or nothing, it wrongly grew the conductor in 11 (4 with that crowding), and nothing in 14. With O₂ or O₃ as the only co-reactant, all 12 processes of Co, Cu, Ni and W really gave oxides, but it gave the metal in 7. It was off by a mean 122 K (23% of the absolute temperature; +89 K with its sign) in 11 lowest reported temperatures of growth, most of all on the nitrides, against 79 K for guessing their median. In 11 temperatures of decomposition, many only bounds and none on Cu or Ni, it was off by 264 K (51%; +264 K), or 135 K (26%; +84 K) with graphite, against 66 K. Those figures count as 650 °C the 2 that didn't grow below that, and the 7 that didn't decompose (1 with graphite)."], "members": [{"member": "Ir(C2H4)2Cp", "note": "None up to 923 K in RPBE. Perhaps lower in rev-vdW-DF2, r²SCAN+rVV10 and optB88-vdW. The precursor's carbon has no sink in the model's main runs, so any that stays shuts the face, and limits the growth by assumption. A lack of deposition by the precursor alone, or a window's upper end, is therefore no sign that it's stable. In the other limit, if its carbon can also become graphite with no barrier, which may be too easy, the precursor alone first goes on depositing at 425 °C in rev-vdW-DF2. Only bare C atoms and chains become graphite, so any other fragments can jam the face, and delay that by over 100 K.", "rev-vdW-DF2": 323.0, "r²SCAN+rVV10": 323.0, "optB88-vdW": 323.0}, {"member": "Ir(CH2CHCH2)(CO)3", "note": "Perhaps lower in rev-vdW-DF2, r²SCAN+rVV10 and RPBE. With shared crowding, 398 K. Any metal from the precursor by itself grows at this compound face's rates, though it would soon cover the face, so such growth may be false. The precursor's carbon has no sink in the model's main runs, so any that stays shuts the face, and limits the growth by assumption. A lack of deposition by the precursor alone, or a window's upper end, is therefore no sign that it's stable. In the other limit, if its carbon can also become graphite with no barrier, which may be too easy, the precursor alone first goes on depositing at 275 °C in rev-vdW-DF2. Only bare C atoms and chains become graphite, so any other fragments can jam the face, and delay that by over 100 K.", "rev-vdW-DF2": 323.0, "r²SCAN+rVV10": 323.0, "optB88-vdW": 398.0, "RPBE": 323.0}, {"member": "Ir(CH2CHCH2)3", "note": "None up to 923 K in RPBE. Perhaps lower in rev-vdW-DF2, r²SCAN+rVV10 and optB88-vdW. The precursor's carbon has no sink in the model's main runs, so any that stays shuts the face, and limits the growth by assumption. A lack of deposition by the precursor alone, or a window's upper end, is therefore no sign that it's stable. In the other limit, if its carbon can also become graphite with no barrier, which may be too easy, the precursor alone first goes on depositing at 275 °C in rev-vdW-DF2. Only bare C atoms and chains become graphite, so any other fragments can jam the face, and delay that by over 100 K.", "rev-vdW-DF2": 323.0, "r²SCAN+rVV10": 323.0, "optB88-vdW": 323.0}, {"member": "Ir(EtCp)(cod)", "note": "None up to 923 K in RPBE. Perhaps lower in rev-vdW-DF2, r²SCAN+rVV10 and optB88-vdW. The precursor's carbon has no sink in the model's main runs, so any that stays shuts the face, and limits the growth by assumption. A lack of deposition by the precursor alone, or a window's upper end, is therefore no sign that it's stable. In the other limit, if its carbon can also become graphite with no barrier, which may be too easy, the precursor alone first goes on depositing at 400 °C in rev-vdW-DF2. Only bare C atoms and chains become graphite, so any other fragments can jam the face, and delay that by over 100 K.", "rev-vdW-DF2": 323.0, "r²SCAN+rVV10": 323.0, "optB88-vdW": 323.0}, {"member": "Ir(Me-amd)(CO)2", "note": "None up to 923 K in RPBE. Perhaps lower in rev-vdW-DF2, r²SCAN+rVV10 and optB88-vdW. Any metal from the precursor by itself grows at this compound face's rates, though it would soon cover the face, so such growth may be false. As the precursor lands, a ligand already lets go of much of its hold on the metal, so its binding includes that, and its first barriers aren't those of the whole molecule. Whether a search finds such a form is partly chance, and can make similar precursors' binding differ by over 2 eV. The precursor's carbon has no sink in the model's main runs, so any that stays shuts the face, and limits the growth by assumption. A lack of deposition by the precursor alone, or a window's upper end, is therefore no sign that it's stable. In the other limit, if its carbon can also become graphite with no barrier, which may be too easy, the precursor alone first goes on depositing at 125 °C in rev-vdW-DF2. Only bare C atoms and chains become graphite, so any other fragments can jam the face, and delay that by over 100 K.", "rev-vdW-DF2": 323.0, "r²SCAN+rVV10": 323.0, "optB88-vdW": 323.0}, {"member": "Ir(acac)(CO)2", "note": "Perhaps lower in rev-vdW-DF2, r²SCAN+rVV10, optB88-vdW and RPBE. Any metal from the precursor by itself grows at this compound face's rates, though it would soon cover the face, so such growth may be false. The precursor's carbon has no sink in the model's main runs, so any that stays shuts the face, and limits the growth by assumption. A lack of deposition by the precursor alone, or a window's upper end, is therefore no sign that it's stable. In the other limit, if its carbon can also become graphite with no barrier, which may be too easy, the precursor alone still stops up to 650 °C in rev-vdW-DF2. Other residues, or fragments that don't reach bare C, can still shut the face, so that is no sign of stability either.", "rev-vdW-DF2": 323.0, "r²SCAN+rVV10": 323.0, "optB88-vdW": 323.0, "RPBE": 323.0}, {"member": "Ir(acac)3", "note": "None up to 923 K in RPBE. Perhaps lower in rev-vdW-DF2, r²SCAN+rVV10 and optB88-vdW. The precursor's carbon has no sink in the model's main runs, so any that stays shuts the face, and limits the growth by assumption. A lack of deposition by the precursor alone, or a window's upper end, is therefore no sign that it's stable. In the other limit, if its carbon can also become graphite with no barrier, which may be too easy, the precursor alone still stops up to 650 °C in rev-vdW-DF2. Other residues, or fragments that don't reach bare C, can still shut the face, so that is no sign of stability either.", "rev-vdW-DF2": 323.0, "r²SCAN+rVV10": 323.0, "optB88-vdW": 323.0}, {"member": "IrCl(CO)3", "note": "None up to 923 K in rev-vdW-DF2, r²SCAN+rVV10, optB88-vdW and RPBE. Any metal from the precursor by itself grows at this compound face's rates, though it would soon cover the face, so such growth may be false. The precursor's carbon has no sink in the model's main runs, so any that stays shuts the face, and limits the growth by assumption. A lack of deposition by the precursor alone, or a window's upper end, is therefore no sign that it's stable. In the other limit, if its carbon can also become graphite with no barrier, which may be too easy, the precursor alone first goes on depositing at 250 °C in rev-vdW-DF2. Only bare C atoms and chains become graphite, so any other fragments can jam the face, and delay that by over 100 K. IrCl3 (which is assumed to be as volatile as IrI3) leaves as fast as its vapour pressure in the model allows at 575 to 650 °C in r²SCAN+rVV10. That rate is an upper bound, and the pressure can be several powers of ten off, so any etching, onset or end of growth there is unsure. Near or below the simulated amounts of Cl*, DFT's layers rebuild the face or react, so their saturation is unsure, and a real face may go on reacting."}, {"member": "IrCp(CO)2", "note": "Perhaps lower in rev-vdW-DF2, r²SCAN+rVV10 and optB88-vdW. The precursor's carbon has no sink in the model's main runs, so any that stays shuts the face, and limits the growth by assumption. A lack of deposition by the precursor alone, or a window's upper end, is therefore no sign that it's stable. In the other limit, if its carbon can also become graphite with no barrier, which may be too easy, the precursor alone first goes on depositing at 475 °C in rev-vdW-DF2. Only bare C atoms and chains become graphite, so any other fragments can jam the face, and delay that by over 100 K.", "rev-vdW-DF2": 323.0, "r²SCAN+rVV10": 323.0, "optB88-vdW": 323.0, "RPBE": 473.0}], "agreement": {"margin": 25.0, "all methods but RPBE": {"on_each_member's_sign": {"agree": 8, "disagree": 0}, "on_each_pair's_order": {"agree": 0, "disagree": 0, "too_close_to_tell": 28}}, "all methods": {"on_each_member's_sign": {"agree": 8, "disagree": 0}, "on_each_pair's_order": {"agree": 0, "disagree": 1, "too_close_to_tell": 27}}, "r²SCAN+rVV10 against rev-vdW-DF2": {"on_each_member's_sign": {"agree": 8, "disagree": 0}, "on_each_pair's_order": {"agree": 0, "disagree": 0, "too_close_to_tell": 28}, "mean_difference": 0.0, "mean_absolute_difference_as_percent_of_the_mean_size": 0.0, "mean_absolute_difference_in_changes_between_members_as_percent_of_their_mean_size": null}, "optB88-vdW against rev-vdW-DF2": {"on_each_member's_sign": {"agree": 8, "disagree": 0}, "on_each_pair's_order": {"agree": 0, "disagree": 0, "too_close_to_tell": 28}, "mean_difference": 9.38, "mean_absolute_difference_as_percent_of_the_mean_size": 2.9, "mean_absolute_difference_in_changes_between_members_as_percent_of_their_mean_size": null}, "RPBE against rev-vdW-DF2": {"on_each_member's_sign": {"agree": 3, "disagree": 0}, "on_each_pair's_order": {"agree": 0, "disagree": 0, "too_close_to_tell": 3}, "mean_difference": 50.0, "mean_absolute_difference_as_percent_of_the_mean_size": 15.5, "mean_absolute_difference_in_changes_between_members_as_percent_of_their_mean_size": null}}}, {"quantity": "the lowest temperature at which the precursor by itself goes on depositing if its carbon can also become graphite with no barrier, in K", "methods_and_checks": ["Our own mean-field simulations of thermal ALD on one face of the film, every 25 °C from 50 to 650 °C, with rate constants from plane-wave DFT: rev-vdW-DF2's structures and vibrations, and each functional's single points. Doses are 10 Pa of the precursor for 2 s and 100 Pa of each co-reactant for 10 s. optB88-vdW is close kin to rev-vdW-DF2, and RPBE has no dispersion, which can give a molecule a false barrier to landing. The model has only the film's own surface and buries free carbon only where a quantity says so, so it can miss the decomposition that ends a real window. It assumes that by-products never return, so that an uphill cycle can run, that a dose of Si or B limits itself, and that just one layer of a compound film can react in a cycle, and mixes freely. It also assumes that H and a co-reactant's own species don't crowd the precursor's, though in DFT's layers they do. Many windows rest on that, so a note gives rev-vdW-DF2's value with shared crowding where it differs. Each cycle has its own list of steps, whose choice can change a carbon-bearing precursor's growth hundreds of times, and decide whether there is any. A full layer can jam, since a step's products need their whole size in it, which can give a false lack of growth. Growth can be very sensitive to those sizes: making one residue 7% smaller cut one cycle's a hundredfold, and giving fragments that differ only in H their own sizes, in place of one, moved some onsets by over 200 K, in several functionals alike. Growth counts as the film's where it's near its composition, the precursor doesn't go on depositing with its residues, and no one foreign solid stays favoured, with over one atom a nm² of its foreign elements on the face, through all the doses (in unlimited growth, the precursor's) of the last cycle, or of most of the last ones where they swing. One usually is after some dose, so a real film may be impure. Growth doesn't count as self-limited where a longer dose of the precursor, or of a co-reactant with Al or Zn, was found to raise the deposit steeply, to several layers. All four functionals put every checked deposition from a halide, a carbonyl or RuO4 too far uphill, by about half of its enthalpy's mean size, so a lack of growth, or etching, may be false even where they agree. This model missed our pass mark against published processes (70% of each outcome right, and temperatures within 50 K, better than guessing their median and 75% in order). So did an earlier version, whose cases guided its changes. It ran at its own doses, on flat faces, and is fitted to no case, but wasn't built blind to any. Growth counted, self-limited or not, at any temperature that the paper tried, unless one foreign solid stayed favoured. The figures are rev-vdW-DF2's. Its new cases are too few for a pass. Of 6 processes that grew the metal, it grew it in 3, but all of those are just old cases with one more dose. In 6 that grew an oxide or a nitride, it grew no metal, but nothing else either. For 7 precursors, its temperatures of decomposition were a mean 219 K from the published ones (42% of the absolute temperature; +162 K with its sign), or 120 K (23%; +40 K) if their carbon can become graphite, against 85 K for guessing their median. Many of the published ones are only upper bounds, and one is disputed. On the old cases, which are no test of the changes, it grew the metal in 19 of the 24 that did (RPBE in 4, and rev-vdW-DF2 in 2 if every adsorbate crowds every other), and wrongly in 3 of the 11 that didn't. It was off by 78 K (16%; +58 K) in 18 lowest reported temperatures of growth, against 47 K for guessing, and by 267 K (50%; +255 K) in 8 of decomposition, or 126 K (24%; +37 K) with graphite, against 86 K. Temperatures outside 50 to 650 °C count as those ends, and without graphite 9 of the 15 precursors didn't decompose below 650 °C. Most of the processes that grew the metal burn the ligands of Ru, Rh or Ir, and none confirms the model's growth from a chloride, or of a silicide or an aluminide. The model also missed our pass mark on published processes for Co, Cu, Ni, Pt, W and four nitrides, with no silicide or aluminide among them. They were listed beforehand, but the model was then changed after runs on closely related cycles, and a few weren't calculated. In rev-vdW-DF2 it grew the metal in 13 of 15 that did (7 if every adsorbate crowds every other, and 4 in RPBE), though two of those were only a Cu precursor's own decomposition. The count stayed at 13 until more of nitrogen's steps were added, which made it 14, but that came after these results had been seen, so the gain is no test. It grew the metal in just 2 of 12 more that had been set aside as poorer tests. It grew a conducting nitride in 2 of 10 that did, and only from 450 °C. Of 28 that gave an oxide, another nitride or nothing, it wrongly grew the conductor in 11 (4 with that crowding), and nothing in 14. With O₂ or O₃ as the only co-reactant, all 12 processes of Co, Cu, Ni and W really gave oxides, but it gave the metal in 7. It was off by a mean 122 K (23% of the absolute temperature; +89 K with its sign) in 11 lowest reported temperatures of growth, most of all on the nitrides, against 79 K for guessing their median. In 11 temperatures of decomposition, many only bounds and none on Cu or Ni, it was off by 264 K (51%; +264 K), or 135 K (26%; +84 K) with graphite, against 66 K. Those figures count as 650 °C the 2 that didn't grow below that, and the 7 that didn't decompose (1 with graphite)."], "members": [{"member": "Ir(C2H4)2Cp", "note": "No temperature can be given in RPBE. The precursor's carbon has no sink in the model's main runs, so any that stays shuts the face, and limits the growth by assumption. A lack of deposition by the precursor alone, or a window's upper end, is therefore no sign that it's stable. In the other limit, if its carbon can also become graphite with no barrier, which may be too easy, the precursor alone first goes on depositing at 425 °C in rev-vdW-DF2. Only bare C atoms and chains become graphite, so any other fragments can jam the face, and delay that by over 100 K.", "rev-vdW-DF2": 698.0, "r²SCAN+rVV10": 723.0, "optB88-vdW": 698.0}, {"member": "Ir(CH2CHCH2)(CO)3", "note": "With shared crowding, 573 K. Any metal from the precursor by itself grows at this compound face's rates, though it would soon cover the face, so such growth may be false. The precursor's carbon has no sink in the model's main runs, so any that stays shuts the face, and limits the growth by assumption. A lack of deposition by the precursor alone, or a window's upper end, is therefore no sign that it's stable. In the other limit, if its carbon can also become graphite with no barrier, which may be too easy, the precursor alone first goes on depositing at 275 °C in rev-vdW-DF2. Only bare C atoms and chains become graphite, so any other fragments can jam the face, and delay that by over 100 K.", "rev-vdW-DF2": 548.0, "r²SCAN+rVV10": 573.0, "optB88-vdW": 598.0, "RPBE": 598.0}, {"member": "Ir(CH2CHCH2)3", "note": "No temperature can be given in RPBE. With shared crowding, 573 K. The precursor's carbon has no sink in the model's main runs, so any that stays shuts the face, and limits the growth by assumption. A lack of deposition by the precursor alone, or a window's upper end, is therefore no sign that it's stable. In the other limit, if its carbon can also become graphite with no barrier, which may be too easy, the precursor alone first goes on depositing at 275 °C in rev-vdW-DF2. Only bare C atoms and chains become graphite, so any other fragments can jam the face, and delay that by over 100 K.", "rev-vdW-DF2": 548.0, "r²SCAN+rVV10": 548.0, "optB88-vdW": 573.0}, {"member": "Ir(EtCp)(cod)", "note": "No temperature can be given in RPBE. The precursor's carbon has no sink in the model's main runs, so any that stays shuts the face, and limits the growth by assumption. A lack of deposition by the precursor alone, or a window's upper end, is therefore no sign that it's stable. In the other limit, if its carbon can also become graphite with no barrier, which may be too easy, the precursor alone first goes on depositing at 400 °C in rev-vdW-DF2. Only bare C atoms and chains become graphite, so any other fragments can jam the face, and delay that by over 100 K.", "rev-vdW-DF2": 673.0, "r²SCAN+rVV10": 723.0, "optB88-vdW": 673.0}, {"member": "Ir(Me-amd)(CO)2", "note": "Any metal from the precursor by itself grows at this compound face's rates, though it would soon cover the face, so such growth may be false. As the precursor lands, a ligand already lets go of much of its hold on the metal, so its binding includes that, and its first barriers aren't those of the whole molecule. Whether a search finds such a form is partly chance, and can make similar precursors' binding differ by over 2 eV. The precursor's carbon has no sink in the model's main runs, so any that stays shuts the face, and limits the growth by assumption. A lack of deposition by the precursor alone, or a window's upper end, is therefore no sign that it's stable. In the other limit, if its carbon can also become graphite with no barrier, which may be too easy, the precursor alone first goes on depositing at 125 °C in rev-vdW-DF2. Only bare C atoms and chains become graphite, so any other fragments can jam the face, and delay that by over 100 K.", "rev-vdW-DF2": 398.0, "r²SCAN+rVV10": 423.0, "optB88-vdW": 398.0, "RPBE": 423.0}, {"member": "Ir(acac)(CO)2", "note": "No temperature can be given in rev-vdW-DF2, r²SCAN+rVV10, optB88-vdW and RPBE. Any metal from the precursor by itself grows at this compound face's rates, though it would soon cover the face, so such growth may be false. The precursor's carbon has no sink in the model's main runs, so any that stays shuts the face, and limits the growth by assumption. A lack of deposition by the precursor alone, or a window's upper end, is therefore no sign that it's stable. In the other limit, if its carbon can also become graphite with no barrier, which may be too easy, the precursor alone still stops up to 650 °C in rev-vdW-DF2. Other residues, or fragments that don't reach bare C, can still shut the face, so that is no sign of stability either."}, {"member": "Ir(acac)3", "note": "No temperature can be given in rev-vdW-DF2, r²SCAN+rVV10, optB88-vdW and RPBE. The precursor's carbon has no sink in the model's main runs, so any that stays shuts the face, and limits the growth by assumption. A lack of deposition by the precursor alone, or a window's upper end, is therefore no sign that it's stable. In the other limit, if its carbon can also become graphite with no barrier, which may be too easy, the precursor alone still stops up to 650 °C in rev-vdW-DF2. Other residues, or fragments that don't reach bare C, can still shut the face, so that is no sign of stability either."}, {"member": "IrCl(CO)3", "note": "Any metal from the precursor by itself grows at this compound face's rates, though it would soon cover the face, so such growth may be false. The precursor's carbon has no sink in the model's main runs, so any that stays shuts the face, and limits the growth by assumption. A lack of deposition by the precursor alone, or a window's upper end, is therefore no sign that it's stable. In the other limit, if its carbon can also become graphite with no barrier, which may be too easy, the precursor alone first goes on depositing at 250 °C in rev-vdW-DF2. Only bare C atoms and chains become graphite, so any other fragments can jam the face, and delay that by over 100 K. IrCl3 (which is assumed to be as volatile as IrI3) leaves as fast as its vapour pressure in the model allows at 575 to 650 °C in r²SCAN+rVV10. That rate is an upper bound, and the pressure can be several powers of ten off, so any etching, onset or end of growth there is unsure. Near or below the simulated amounts of Cl*, DFT's layers rebuild the face or react, so their saturation is unsure, and a real face may go on reacting.", "rev-vdW-DF2": 523.0, "r²SCAN+rVV10": 523.0, "optB88-vdW": 548.0, "RPBE": 473.0}, {"member": "IrCp(CO)2", "note": "With shared crowding, 723 K. The precursor's carbon has no sink in the model's main runs, so any that stays shuts the face, and limits the growth by assumption. A lack of deposition by the precursor alone, or a window's upper end, is therefore no sign that it's stable. In the other limit, if its carbon can also become graphite with no barrier, which may be too easy, the precursor alone first goes on depositing at 475 °C in rev-vdW-DF2. Only bare C atoms and chains become graphite, so any other fragments can jam the face, and delay that by over 100 K.", "rev-vdW-DF2": 748.0, "r²SCAN+rVV10": 773.0, "optB88-vdW": 723.0, "RPBE": 698.0}], "agreement": {"margin": 25.0, "all methods but RPBE": {"on_each_member's_sign": {"agree": 7, "disagree": 0}, "on_each_pair's_order": {"agree": 16, "disagree": 0, "too_close_to_tell": 5}}, "all methods": {"on_each_member's_sign": {"agree": 7, "disagree": 0}, "on_each_pair's_order": {"agree": 16, "disagree": 0, "too_close_to_tell": 5}}, "r²SCAN+rVV10 against rev-vdW-DF2": {"on_each_member's_sign": {"agree": 7, "disagree": 0}, "on_each_pair's_order": {"agree": 17, "disagree": 0, "too_close_to_tell": 4}, "mean_difference": 21.4, "mean_absolute_difference_as_percent_of_the_mean_size": 3.6, "mean_absolute_difference_in_changes_between_members_as_percent_of_their_mean_size": 13.1}, "optB88-vdW against rev-vdW-DF2": {"on_each_member's_sign": {"agree": 7, "disagree": 0}, "on_each_pair's_order": {"agree": 16, "disagree": 0, "too_close_to_tell": 5}, "mean_difference": 10.7, "mean_absolute_difference_as_percent_of_the_mean_size": 3.0, "mean_absolute_difference_in_changes_between_members_as_percent_of_their_mean_size": 19.7}, "RPBE against rev-vdW-DF2": {"on_each_member's_sign": {"agree": 4, "disagree": 0}, "on_each_pair's_order": {"agree": 5, "disagree": 0, "too_close_to_tell": 1}, "mean_difference": -6.25, "mean_absolute_difference_as_percent_of_the_mean_size": 7.9, "mean_absolute_difference_in_changes_between_members_as_percent_of_their_mean_size": 34.9}}}, {"quantity": "the width of the film's window of self-limited growth up to 400 °C, in K (25 for each temperature in it)", "methods_and_checks": ["Our own mean-field simulations of thermal ALD on one face of the film, every 25 °C from 50 to 650 °C, with rate constants from plane-wave DFT: rev-vdW-DF2's structures and vibrations, and each functional's single points. Doses are 10 Pa of the precursor for 2 s and 100 Pa of each co-reactant for 10 s. optB88-vdW is close kin to rev-vdW-DF2, and RPBE has no dispersion, which can give a molecule a false barrier to landing. The model has only the film's own surface and buries free carbon only where a quantity says so, so it can miss the decomposition that ends a real window. It assumes that by-products never return, so that an uphill cycle can run, that a dose of Si or B limits itself, and that just one layer of a compound film can react in a cycle, and mixes freely. It also assumes that H and a co-reactant's own species don't crowd the precursor's, though in DFT's layers they do. Many windows rest on that, so a note gives rev-vdW-DF2's value with shared crowding where it differs. Each cycle has its own list of steps, whose choice can change a carbon-bearing precursor's growth hundreds of times, and decide whether there is any. A full layer can jam, since a step's products need their whole size in it, which can give a false lack of growth. Growth can be very sensitive to those sizes: making one residue 7% smaller cut one cycle's a hundredfold, and giving fragments that differ only in H their own sizes, in place of one, moved some onsets by over 200 K, in several functionals alike. Growth counts as the film's where it's near its composition, the precursor doesn't go on depositing with its residues, and no one foreign solid stays favoured, with over one atom a nm² of its foreign elements on the face, through all the doses (in unlimited growth, the precursor's) of the last cycle, or of most of the last ones where they swing. One usually is after some dose, so a real film may be impure. Growth doesn't count as self-limited where a longer dose of the precursor, or of a co-reactant with Al or Zn, was found to raise the deposit steeply, to several layers. All four functionals put every checked deposition from a halide, a carbonyl or RuO4 too far uphill, by about half of its enthalpy's mean size, so a lack of growth, or etching, may be false even where they agree. This model missed our pass mark against published processes (70% of each outcome right, and temperatures within 50 K, better than guessing their median and 75% in order). So did an earlier version, whose cases guided its changes. It ran at its own doses, on flat faces, and is fitted to no case, but wasn't built blind to any. Growth counted, self-limited or not, at any temperature that the paper tried, unless one foreign solid stayed favoured. The figures are rev-vdW-DF2's. Its new cases are too few for a pass. Of 6 processes that grew the metal, it grew it in 3, but all of those are just old cases with one more dose. In 6 that grew an oxide or a nitride, it grew no metal, but nothing else either. For 7 precursors, its temperatures of decomposition were a mean 219 K from the published ones (42% of the absolute temperature; +162 K with its sign), or 120 K (23%; +40 K) if their carbon can become graphite, against 85 K for guessing their median. Many of the published ones are only upper bounds, and one is disputed. On the old cases, which are no test of the changes, it grew the metal in 19 of the 24 that did (RPBE in 4, and rev-vdW-DF2 in 2 if every adsorbate crowds every other), and wrongly in 3 of the 11 that didn't. It was off by 78 K (16%; +58 K) in 18 lowest reported temperatures of growth, against 47 K for guessing, and by 267 K (50%; +255 K) in 8 of decomposition, or 126 K (24%; +37 K) with graphite, against 86 K. Temperatures outside 50 to 650 °C count as those ends, and without graphite 9 of the 15 precursors didn't decompose below 650 °C. Most of the processes that grew the metal burn the ligands of Ru, Rh or Ir, and none confirms the model's growth from a chloride, or of a silicide or an aluminide. The model also missed our pass mark on published processes for Co, Cu, Ni, Pt, W and four nitrides, with no silicide or aluminide among them. They were listed beforehand, but the model was then changed after runs on closely related cycles, and a few weren't calculated. In rev-vdW-DF2 it grew the metal in 13 of 15 that did (7 if every adsorbate crowds every other, and 4 in RPBE), though two of those were only a Cu precursor's own decomposition. The count stayed at 13 until more of nitrogen's steps were added, which made it 14, but that came after these results had been seen, so the gain is no test. It grew the metal in just 2 of 12 more that had been set aside as poorer tests. It grew a conducting nitride in 2 of 10 that did, and only from 450 °C. Of 28 that gave an oxide, another nitride or nothing, it wrongly grew the conductor in 11 (4 with that crowding), and nothing in 14. With O₂ or O₃ as the only co-reactant, all 12 processes of Co, Cu, Ni and W really gave oxides, but it gave the metal in 7. It was off by a mean 122 K (23% of the absolute temperature; +89 K with its sign) in 11 lowest reported temperatures of growth, most of all on the nitrides, against 79 K for guessing their median. In 11 temperatures of decomposition, many only bounds and none on Cu or Ni, it was off by 264 K (51%; +264 K), or 135 K (26%; +84 K) with graphite, against 66 K. Those figures count as 650 °C the 2 that didn't grow below that, and the 7 that didn't decompose (1 with graphite)."], "members": [{"member": "Ir(C2H4)2Cp", "note": "The precursor's carbon has no sink in the model's main runs, so any that stays shuts the face, and limits the growth by assumption. A lack of deposition by the precursor alone, or a window's upper end, is therefore no sign that it's stable. In the other limit, if its carbon can also become graphite with no barrier, which may be too easy, the precursor alone first goes on depositing at 425 °C in rev-vdW-DF2. Only bare C atoms and chains become graphite, so any other fragments can jam the face, and delay that by over 100 K.", "rev-vdW-DF2": 0.0, "r²SCAN+rVV10": 0.0, "optB88-vdW": 0.0, "RPBE": 0.0}, {"member": "Ir(CH2CHCH2)(CO)3", "note": "Any metal from the precursor by itself grows at this compound face's rates, though it would soon cover the face, so such growth may be false. The precursor's carbon has no sink in the model's main runs, so any that stays shuts the face, and limits the growth by assumption. A lack of deposition by the precursor alone, or a window's upper end, is therefore no sign that it's stable. In the other limit, if its carbon can also become graphite with no barrier, which may be too easy, the precursor alone first goes on depositing at 275 °C in rev-vdW-DF2. Only bare C atoms and chains become graphite, so any other fragments can jam the face, and delay that by over 100 K. Growth counts as self-limited at 300 to 325 °C in r²SCAN+rVV10, though it's unlimited at a lower temperature. Only thresholds tell the two apart, so it may still rise in step with the dose. At 300 to 375 °C in optB88-vdW the cycles don't settle, but swing, and their mean is given. Such swings need the model's uniform layer, and may not be real.", "rev-vdW-DF2": 0.0, "r²SCAN+rVV10": 0.0, "optB88-vdW": 0.0, "RPBE": 0.0}, {"member": "Ir(CH2CHCH2)3", "note": "The precursor's carbon has no sink in the model's main runs, so any that stays shuts the face, and limits the growth by assumption. A lack of deposition by the precursor alone, or a window's upper end, is therefore no sign that it's stable. In the other limit, if its carbon can also become graphite with no barrier, which may be too easy, the precursor alone first goes on depositing at 275 °C in rev-vdW-DF2. Only bare C atoms and chains become graphite, so any other fragments can jam the face, and delay that by over 100 K.", "rev-vdW-DF2": 0.0, "r²SCAN+rVV10": 0.0, "optB88-vdW": 0.0, "RPBE": 0.0}, {"member": "Ir(EtCp)(cod)", "note": "The precursor's carbon has no sink in the model's main runs, so any that stays shuts the face, and limits the growth by assumption. A lack of deposition by the precursor alone, or a window's upper end, is therefore no sign that it's stable. In the other limit, if its carbon can also become graphite with no barrier, which may be too easy, the precursor alone first goes on depositing at 400 °C in rev-vdW-DF2. Only bare C atoms and chains become graphite, so any other fragments can jam the face, and delay that by over 100 K.", "rev-vdW-DF2": 0.0, "r²SCAN+rVV10": 0.0, "optB88-vdW": 0.0, "RPBE": 0.0}, {"member": "Ir(Me-amd)(CO)2", "note": "Any metal from the precursor by itself grows at this compound face's rates, though it would soon cover the face, so such growth may be false. As the precursor lands, a ligand already lets go of much of its hold on the metal, so its binding includes that, and its first barriers aren't those of the whole molecule. Whether a search finds such a form is partly chance, and can make similar precursors' binding differ by over 2 eV. The precursor's carbon has no sink in the model's main runs, so any that stays shuts the face, and limits the growth by assumption. A lack of deposition by the precursor alone, or a window's upper end, is therefore no sign that it's stable. In the other limit, if its carbon can also become graphite with no barrier, which may be too easy, the precursor alone first goes on depositing at 125 °C in rev-vdW-DF2. Only bare C atoms and chains become graphite, so any other fragments can jam the face, and delay that by over 100 K.", "rev-vdW-DF2": 0.0, "r²SCAN+rVV10": 0.0, "optB88-vdW": 0.0, "RPBE": 0.0}, {"member": "Ir(acac)(CO)2", "note": "Any metal from the precursor by itself grows at this compound face's rates, though it would soon cover the face, so such growth may be false. The precursor's carbon has no sink in the model's main runs, so any that stays shuts the face, and limits the growth by assumption. A lack of deposition by the precursor alone, or a window's upper end, is therefore no sign that it's stable. In the other limit, if its carbon can also become graphite with no barrier, which may be too easy, the precursor alone still stops up to 650 °C in rev-vdW-DF2. Other residues, or fragments that don't reach bare C, can still shut the face, so that is no sign of stability either.", "rev-vdW-DF2": 0.0, "r²SCAN+rVV10": 0.0, "optB88-vdW": 0.0, "RPBE": 0.0}, {"member": "Ir(acac)3", "note": "The precursor's carbon has no sink in the model's main runs, so any that stays shuts the face, and limits the growth by assumption. A lack of deposition by the precursor alone, or a window's upper end, is therefore no sign that it's stable. In the other limit, if its carbon can also become graphite with no barrier, which may be too easy, the precursor alone still stops up to 650 °C in rev-vdW-DF2. Other residues, or fragments that don't reach bare C, can still shut the face, so that is no sign of stability either.", "rev-vdW-DF2": 0.0, "r²SCAN+rVV10": 0.0, "optB88-vdW": 0.0, "RPBE": 0.0}, {"member": "IrCl(CO)3", "note": "Any metal from the precursor by itself grows at this compound face's rates, though it would soon cover the face, so such growth may be false. The precursor's carbon has no sink in the model's main runs, so any that stays shuts the face, and limits the growth by assumption. A lack of deposition by the precursor alone, or a window's upper end, is therefore no sign that it's stable. In the other limit, if its carbon can also become graphite with no barrier, which may be too easy, the precursor alone first goes on depositing at 250 °C in rev-vdW-DF2. Only bare C atoms and chains become graphite, so any other fragments can jam the face, and delay that by over 100 K. IrCl3 (which is assumed to be as volatile as IrI3) leaves as fast as its vapour pressure in the model allows at 575 to 650 °C in r²SCAN+rVV10. That rate is an upper bound, and the pressure can be several powers of ten off, so any etching, onset or end of growth there is unsure. At 250 °C in rev-vdW-DF2; 250 to 275 °C in optB88-vdW the cycles don't settle, but swing, and their mean is given. Such swings need the model's uniform layer, and may not be real. In rev-vdW-DF2 at 250 to 375 °C a dose converts or removes nearly all of the main solid in the one layer within reach, so with a deeper reach it might go on. Near or below the simulated amounts of Cl*, DFT's layers rebuild the face or react, so their saturation is unsure, and a real face may go on reacting.", "rev-vdW-DF2": 0.0, "r²SCAN+rVV10": 0.0, "optB88-vdW": 0.0, "RPBE": 0.0}, {"member": "IrCp(CO)2", "note": "The precursor's carbon has no sink in the model's main runs, so any that stays shuts the face, and limits the growth by assumption. A lack of deposition by the precursor alone, or a window's upper end, is therefore no sign that it's stable. In the other limit, if its carbon can also become graphite with no barrier, which may be too easy, the precursor alone first goes on depositing at 475 °C in rev-vdW-DF2. Only bare C atoms and chains become graphite, so any other fragments can jam the face, and delay that by over 100 K.", "rev-vdW-DF2": 0.0, "r²SCAN+rVV10": 0.0, "optB88-vdW": 0.0, "RPBE": 0.0}, {"member": "IrF6", "note": "AlF or AlF3 leaves as fast as its vapour pressure in the model allows at 375 to 500 °C in rev-vdW-DF2; 500 to 650 °C in r²SCAN+rVV10; 400 to 550 °C in optB88-vdW; 150 °C in RPBE. That rate is an upper bound, and the pressure can be several powers of ten off, so any etching, onset or end of growth there is unsure. At 400 °C in rev-vdW-DF2 the cycles don't settle, but swing, and their mean is given. Such swings need the model's uniform layer, and may not be real. In rev-vdW-DF2 at 400 °C a dose converts or removes nearly all of the main solid in the one layer within reach, so with a deeper reach it might go on. Near or below the simulated amounts of F*, DFT's layers rebuild the face or react, so their saturation is unsure, and a real face may go on reacting.", "rev-vdW-DF2": 0.0, "r²SCAN+rVV10": 0.0, "optB88-vdW": 0.0, "RPBE": 0.0}, {"member": "IrH(PF3)4", "note": "AlF3 leaves as fast as its vapour pressure in the model allows at 500 to 525 °C in r²SCAN+rVV10; 425 °C in optB88-vdW. That rate is an upper bound, and the pressure can be several powers of ten off, so any etching, onset or end of growth there is unsure.", "rev-vdW-DF2": 0.0, "r²SCAN+rVV10": 0.0, "optB88-vdW": 0.0, "RPBE": 0.0}], "agreement": {"margin": 25.0, "all methods but RPBE": {"on_each_member's_sign": {"agree": 0, "disagree": 0, "too_close_to_tell": 11}, "on_each_pair's_order": {"agree": 0, "disagree": 0, "too_close_to_tell": 55}}, "all methods": {"on_each_member's_sign": {"agree": 0, "disagree": 0, "too_close_to_tell": 11}, "on_each_pair's_order": {"agree": 0, "disagree": 0, "too_close_to_tell": 55}}, "r²SCAN+rVV10 against rev-vdW-DF2": {"on_each_member's_sign": {"agree": 0, "disagree": 0, "too_close_to_tell": 11}, "on_each_pair's_order": {"agree": 0, "disagree": 0, "too_close_to_tell": 55}, "mean_difference": 0.0, "mean_absolute_difference_as_percent_of_the_mean_size": null, "mean_absolute_difference_in_changes_between_members_as_percent_of_their_mean_size": null}, "optB88-vdW against rev-vdW-DF2": {"on_each_member's_sign": {"agree": 0, "disagree": 0, "too_close_to_tell": 11}, "on_each_pair's_order": {"agree": 0, "disagree": 0, "too_close_to_tell": 55}, "mean_difference": 0.0, "mean_absolute_difference_as_percent_of_the_mean_size": null, "mean_absolute_difference_in_changes_between_members_as_percent_of_their_mean_size": null}, "RPBE against rev-vdW-DF2": {"on_each_member's_sign": {"agree": 0, "disagree": 0, "too_close_to_tell": 11}, "on_each_pair's_order": {"agree": 0, "disagree": 0, "too_close_to_tell": 55}, "mean_difference": 0.0, "mean_absolute_difference_as_percent_of_the_mean_size": null, "mean_absolute_difference_in_changes_between_members_as_percent_of_their_mean_size": null}}}]}